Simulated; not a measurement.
{"formula": "Ga2GeO4F2", "space_group": "Pnma", "property": "infrared spectrum", "method": {"name": "r²SCAN, from the harmonic vibrations at Γ and the Born charges", "program": "dft", "known_error": "In our tests of r²SCAN on 200 measured infrared and Raman lines of 41 crystals, half of the frequencies were within 1.6% and nine in ten within 7%, soft ones worst, but no intensity was compared with a measurement."}, "notes": ["By symmetry, the optical modes are 15Ag + 12B1g + 15B2g + 12B3g, seen in Raman spectra alone; 14B1u + 11B2u + 14B3u, seen in infrared spectra alone; and 12Au, seen in neither.", "Only a few kinds of bond are examined in naming a mode's motion, so it may also stretch others.", "The lines are at their harmonic, transverse frequencies. Stability away from Γ wasn't calculated. Intensities are areas, averaged over directions and for a mole of the formula as it's written. A relative one has the largest as 100, and is null where symmetry forbids the line. Brackets give the direction of the field that is absorbed. Only the main shares of the kinetic energy are given.", "The remaining notes are on the crystal's structure and ground state.", "The gap in r²SCAN is typically 20 to 30% too narrow, by our tests."], "caution": "Some of these results are doubtful; see the notes after them.", "structure": {"cell": {"a": 9.227, "b": 8.778, "c": 4.855}, "sites": [["Ga", "8d", 0.1292, 0.0833, 0.0976], ["Ge", "4c", 0.4383, 0.25, 0.898], ["O", "4c", 0.0289, 0.25, 0.2835], ["O", "4c", 0.2493, 0.25, 0.9553], ["O", "8d", 0.0084, 0.5866, 0.2131], ["F", "8d", 0.25, 0.5611, 0.9136]], "relaxed_in": "r²SCAN", "starting_structure": "a guess, made by putting other elements into another crystal's structure, and relaxing or resizing it with learned potentials"}, "values": {"infrared_active_lines": 39, "strongest_line_cm-1": 701, "its_intensity_km_per_mol": 661, "total_intensity_km_per_mol": 4927, "highest_polar_longitudinal_frequency_cm-1": 856, "lines": [{"frequency_cm-1": 110, "symmetry": "Ag", "relative_intensity": null, "raman_active": true, "kinetic_energy": "F 54%, Ga 35%"}, {"frequency_cm-1": 112, "symmetry": "Au", "relative_intensity": null, "raman_active": false, "kinetic_energy": "Ga 50%, Ge 26%, O 20%"}, {"frequency_cm-1": 116, "symmetry": "B2u (∥ b)", "relative_intensity": 0, "raman_active": false, "kinetic_energy": "Ga 60%, F 26%"}, {"frequency_cm-1": 120, "symmetry": "Au", "relative_intensity": null, "raman_active": false, "kinetic_energy": "Ga 61%, F 32%"}, {"frequency_cm-1": 121, "symmetry": "B3g", "relative_intensity": null, "raman_active": true, "kinetic_energy": "Ga 69%, F 21%"}, {"frequency_cm-1": 124, "symmetry": "B1g", "relative_intensity": null, "raman_active": true, "kinetic_energy": "Ga 50%, F 47%"}, {"frequency_cm-1": 138, "symmetry": "Ag", "relative_intensity": null, "raman_active": true, "kinetic_energy": "Ge 42%, Ga 30%, F 15%"}, {"frequency_cm-1": 139, "symmetry": "B3u (∥ a)", "relative_intensity": 0, "raman_active": false, "kinetic_energy": "Ge 36%, Ga 35%, O 26%"}, {"frequency_cm-1": 143, "symmetry": "B1u (∥ c)", "relative_intensity": 3, "raman_active": false, "kinetic_energy": "F 80%, O 15%"}, {"frequency_cm-1": 159, "symmetry": "B3g", "relative_intensity": null, "raman_active": true, "kinetic_energy": "Ga 45%, Ge 35%"}, {"frequency_cm-1": 162, "symmetry": "B2g", "relative_intensity": null, "raman_active": true, "kinetic_energy": "Ga 36%, Ge 24%, O 23%"}, {"frequency_cm-1": 166, "symmetry": "B1g", "relative_intensity": null, "raman_active": true, "kinetic_energy": "F 48%, Ga 47%"}, {"frequency_cm-1": 168, "symmetry": "Au", "relative_intensity": null, "raman_active": false, "kinetic_energy": "F 73%, Ga 19%"}, {"frequency_cm-1": 177, "symmetry": "B1u (∥ c)", "relative_intensity": 0, "raman_active": false, "kinetic_energy": "Ga 57%, Ge 29%"}, {"frequency_cm-1": 180, "symmetry": "B2u (∥ b)", "relative_intensity": 6, "raman_active": false, "kinetic_energy": "Ga 46%, F 35%"}, {"frequency_cm-1": 180, "symmetry": "B1g", "relative_intensity": null, "raman_active": true, "kinetic_energy": "Ga 56%, F 34%"}, {"frequency_cm-1": 182, "symmetry": "B2g", "relative_intensity": null, "raman_active": true, "kinetic_energy": "Ga 52%, Ge 20%, O 16%"}, {"frequency_cm-1": 183, "symmetry": "Au", "relative_intensity": null, "raman_active": false, "kinetic_energy": "Ga 68%"}, {"frequency_cm-1": 186, "symmetry": "Ag", "relative_intensity": null, "raman_active": true, "kinetic_energy": "F 34%, Ga 26%, Ge 24%"}, {"frequency_cm-1": 187, "symmetry": "B1g", "relative_intensity": null, "raman_active": true, "kinetic_energy": "Ge 47%, O 24%, Ga 19%"}, {"frequency_cm-1": 189, "symmetry": "B3g", "relative_intensity": null, "raman_active": true, "kinetic_energy": "F 52%, Ga 43%"}, {"frequency_cm-1": 195, "symmetry": "B3u (∥ a)", "relative_intensity": 9, "raman_active": false, "kinetic_energy": "F 64%, O 17%"}, {"frequency_cm-1": 197, "symmetry": "B2g", "relative_intensity": null, "raman_active": true, "kinetic_energy": "Ga 31%, F 26%, Ge 23%"}, {"frequency_cm-1": 210, "symmetry": "Ag", "relative_intensity": null, "raman_active": true, "kinetic_energy": "Ge 29%, Ga 25%, O 23%"}, {"frequency_cm-1": 213, "symmetry": "B2u (∥ b)", "relative_intensity": 1, "raman_active": false, "kinetic_energy": "Ga 48%, F 32%, O 19%"}, {"frequency_cm-1": 219, "symmetry": "Au", "relative_intensity": null, "raman_active": false, "kinetic_energy": "F 40%, Ge 21%, O 21%"}, {"frequency_cm-1": 223, "symmetry": "B1u (∥ c)", "relative_intensity": 1, "raman_active": false, "kinetic_energy": "O 29%, Ge 28%, F 22%"}, {"frequency_cm-1": 223, "symmetry": "B2g", "relative_intensity": null, "raman_active": true, "kinetic_energy": "F 45%, O 26%, Ge 18%"}, {"frequency_cm-1": 227, "symmetry": "B3u (∥ a)", "relative_intensity": 12, "raman_active": false, "kinetic_energy": "F 45%, Ga 28%, O 23%"}, {"frequency_cm-1": 233, "symmetry": "B3g", "relative_intensity": null, "raman_active": true, "kinetic_energy": "Ga 40%, Ge 26%, F 17%"}, {"frequency_cm-1": 242, "symmetry": "B2g", "relative_intensity": null, "raman_active": true, "kinetic_energy": "Ge 35%, O 28%, Ga 25%"}, {"frequency_cm-1": 249, "symmetry": "B3g", "relative_intensity": null, "raman_active": true, "kinetic_energy": "F 49%, Ga 26%, O 25%"}, {"frequency_cm-1": 252, "symmetry": "B1u (∥ c)", "relative_intensity": 7, "raman_active": false, "kinetic_energy": "O 58%, F 37%"}, {"frequency_cm-1": 257, "symmetry": "Ag", "relative_intensity": null, "raman_active": true, "kinetic_energy": "F 43%, O 34%, Ge 15%"}, {"frequency_cm-1": 259, "symmetry": "B1g", "relative_intensity": null, "raman_active": true, "kinetic_energy": "Ga 55%, F 19%, O 18%"}, {"frequency_cm-1": 273, "symmetry": "B2u (∥ b)", "relative_intensity": 18, "raman_active": false, "kinetic_energy": "Ga 33%, Ge 24%, F 23%"}, {"frequency_cm-1": 276, "symmetry": "B2g", "relative_intensity": null, "raman_active": true, "kinetic_energy": "F 47%, O 42%"}, {"frequency_cm-1": 277, "symmetry": "B1u (∥ c)", "relative_intensity": 37, "raman_active": false, "kinetic_energy": "Ga 38%, O 26%, F 22%"}, {"frequency_cm-1": 278, "symmetry": "B3u (∥ a)", "relative_intensity": 24, "raman_active": false, "kinetic_energy": "Ga 44%, Ge 39%, O 16%"}, {"frequency_cm-1": 280, "symmetry": "Ag", "relative_intensity": null, "raman_active": true, "kinetic_energy": "O 52%, Ga 35%"}, {"frequency_cm-1": 290, "symmetry": "B3u (∥ a)", "relative_intensity": 11, "raman_active": false, "kinetic_energy": "O 41%, Ge 24%, Ga 23%"}, {"frequency_cm-1": 295, "symmetry": "B1u (∥ c)", "relative_intensity": 2, "raman_active": false, "kinetic_energy": "Ga 36%, Ge 29%, O 28%"}, {"frequency_cm-1": 299, "symmetry": "B3u (∥ a)", "relative_intensity": 0, "raman_active": false, "kinetic_energy": "O 66%, Ga 20%"}, {"frequency_cm-1": 305, "symmetry": "B1g", "relative_intensity": null, "raman_active": true, "kinetic_energy": "F 38%, Ga 36%, O 16%"}, {"frequency_cm-1": 323, "symmetry": "Ag", "relative_intensity": null, "raman_active": true, "kinetic_energy": "Ga 52%, O 29%"}, {"frequency_cm-1": 325, "symmetry": "B2u (∥ b)", "relative_intensity": 29, "raman_active": false, "kinetic_energy": "F 65%, Ga 29%"}, {"frequency_cm-1": 330, "symmetry": "B2g", "relative_intensity": null, "raman_active": true, "kinetic_energy": "Ga 44%, Ge 22%, F 17%"}, {"frequency_cm-1": 331, "symmetry": "B1u (∥ c)", "relative_intensity": 3, "raman_active": false, "kinetic_energy": "O 36%, Ga 27%, Ge 24%"}, {"frequency_cm-1": 334, "symmetry": "B3g", "relative_intensity": null, "raman_active": true, "kinetic_energy": "F 49%, Ga 44%"}, {"frequency_cm-1": 336, "symmetry": "Au", "relative_intensity": null, "raman_active": false, "kinetic_energy": "F 39%, Ga 34%, O 26%"}, {"frequency_cm-1": 340, "symmetry": "Au", "relative_intensity": null, "raman_active": false, "kinetic_energy": "O 53%, Ga 25%, Ge 17%"}, {"frequency_cm-1": 344, "symmetry": "Ag", "relative_intensity": null, "raman_active": true, "kinetic_energy": "O 42%, Ga 33%, F 20%"}, {"frequency_cm-1": 353, "symmetry": "B2u (∥ b)", "relative_intensity": 1, "raman_active": false, "kinetic_energy": "O 59%, Ga 19%, Ge 16%"}, {"frequency_cm-1": 355, "symmetry": "B1u (∥ c)", "relative_intensity": 57, "raman_active": false, "kinetic_energy": "O 48%, Ga 32%, Ge 19%"}, {"frequency_cm-1": 356, "symmetry": "B2g", "relative_intensity": null, "raman_active": true, "kinetic_energy": "Ga 48%, O 42%"}, {"frequency_cm-1": 359, "symmetry": "B3u (∥ a)", "relative_intensity": 10, "raman_active": false, "kinetic_energy": "O 52%, F 18%, Ge 16%"}, {"frequency_cm-1": 361, "symmetry": "Ag", "relative_intensity": null, "raman_active": true, "kinetic_energy": "O 67%"}, {"frequency_cm-1": 371, "symmetry": "B1g", "relative_intensity": null, "raman_active": true, "kinetic_energy": "O 59%, Ga 16%, Ge 15%"}, {"frequency_cm-1": 374, "symmetry": "B2g", "relative_intensity": null, "raman_active": true, "kinetic_energy": "O 68%, Ge 16%"}, {"frequency_cm-1": 375, "symmetry": "B3g", "relative_intensity": null, "raman_active": true, "kinetic_energy": "O 59%, Ge 21%, Ga 16%"}, {"frequency_cm-1": 378, "symmetry": "B3u (∥ a)", "relative_intensity": 0, "raman_active": false, "kinetic_energy": "O 42%, F 25%, Ga 23%"}, {"frequency_cm-1": 381, "symmetry": "Ag", "relative_intensity": null, "raman_active": true, "kinetic_energy": "O 40%, Ga 30%"}, {"frequency_cm-1": 392, "symmetry": "B3u (∥ a)", "relative_intensity": 4, "raman_active": false, "kinetic_energy": "Ga 38%, O 35%, F 26%"}, {"frequency_cm-1": 400, "symmetry": "B3g", "relative_intensity": null, "raman_active": true, "kinetic_energy": "O 84%"}, {"frequency_cm-1": 408, "symmetry": "B1u (∥ c)", "relative_intensity": 0, "raman_active": false, "kinetic_energy": "O 66%, Ga 18%, F 16%"}, {"frequency_cm-1": 415, "symmetry": "B2g", "relative_intensity": null, "raman_active": true, "kinetic_energy": "O 49%, Ga 22%, F 19%"}, {"frequency_cm-1": 430, "symmetry": "Au", "relative_intensity": null, "raman_active": false, "kinetic_energy": "O 59%, F 34%"}, {"frequency_cm-1": 438, "symmetry": "B2u (∥ b)", "relative_intensity": 5, "raman_active": false, "kinetic_energy": "O 73%, F 19%"}, {"frequency_cm-1": 443, "symmetry": "B1g", "relative_intensity": null, "raman_active": true, "kinetic_energy": "F 50%, O 47%"}, {"frequency_cm-1": 481, "symmetry": "Au", "relative_intensity": null, "raman_active": false, "kinetic_energy": "O 71%, F 17%"}, {"frequency_cm-1": 484, "symmetry": "B1g", "relative_intensity": null, "raman_active": true, "kinetic_energy": "O 95%"}, {"frequency_cm-1": 491, "symmetry": "Ag", "relative_intensity": null, "raman_active": true, "kinetic_energy": "F 58%, O 30%"}, {"frequency_cm-1": 493, "symmetry": "B1u (∥ c)", "relative_intensity": 6, "raman_active": false, "kinetic_energy": "F 80%"}, {"frequency_cm-1": 499, "symmetry": "B2u (∥ b)", "relative_intensity": 60, "raman_active": false, "kinetic_energy": "O 71%, F 19%"}, {"frequency_cm-1": 504, "symmetry": "B3u (∥ a)", "relative_intensity": 76, "raman_active": false, "kinetic_energy": "O 60%, F 29%"}, {"frequency_cm-1": 516, "symmetry": "B3g", "relative_intensity": null, "raman_active": true, "kinetic_energy": "O 76%"}, {"frequency_cm-1": 519, "symmetry": "B2g", "relative_intensity": null, "raman_active": true, "kinetic_energy": "O 75%, F 21%"}, {"frequency_cm-1": 523, "symmetry": "B1g", "relative_intensity": null, "raman_active": true, "kinetic_energy": "O 54%, F 41%"}, {"frequency_cm-1": 523, "symmetry": "Ag", "relative_intensity": null, "raman_active": true, "kinetic_energy": "O 70%, F 23%"}, {"frequency_cm-1": 531, "symmetry": "B2u (∥ b)", "relative_intensity": 44, "raman_active": false, "kinetic_energy": "O 87%"}, {"frequency_cm-1": 532, "symmetry": "Au", "relative_intensity": null, "raman_active": false, "kinetic_energy": "O 50%, F 40%"}, {"frequency_cm-1": 555, "symmetry": "B3g", "relative_intensity": null, "raman_active": true, "kinetic_energy": "O 89%"}, {"frequency_cm-1": 582, "symmetry": "B2g", "relative_intensity": null, "raman_active": true, "kinetic_energy": "F 66%, O 27%"}, {"frequency_cm-1": 588, "symmetry": "B3u (∥ a)", "relative_intensity": 5, "raman_active": false, "kinetic_energy": "F 57%, O 35%"}, {"frequency_cm-1": 589, "symmetry": "Au", "relative_intensity": null, "raman_active": false, "kinetic_energy": "O 92%"}, {"frequency_cm-1": 594, "symmetry": "B3g", "relative_intensity": null, "raman_active": true, "kinetic_energy": "F 63%, O 32%"}, {"frequency_cm-1": 595, "symmetry": "B1u (∥ c)", "relative_intensity": 18, "raman_active": false, "kinetic_energy": "O 82%"}, {"frequency_cm-1": 604, "symmetry": "B1g", "relative_intensity": null, "raman_active": true, "kinetic_energy": "O 85%"}, {"frequency_cm-1": 605, "symmetry": "B2u (∥ b)", "relative_intensity": 2, "raman_active": false, "kinetic_energy": "F 57%, O 42%"}, {"frequency_cm-1": 695, "symmetry": "B3u (∥ a)", "relative_intensity": 90, "raman_active": false, "kinetic_energy": "O 87%", "motion": "stretches Ge–O"}, {"frequency_cm-1": 695, "symmetry": "Ag", "relative_intensity": null, "raman_active": true, "kinetic_energy": "O 87%", "motion": "stretches Ge–O"}, {"frequency_cm-1": 701, "symmetry": "B2u (∥ b)", "relative_intensity": 81, "raman_active": false, "kinetic_energy": "O 87%", "motion": "stretches Ge–O"}, {"frequency_cm-1": 701, "symmetry": "B1u (∥ c)", "relative_intensity": 100, "raman_active": false, "kinetic_energy": "O 85%", "motion": "stretches Ge–O"}, {"frequency_cm-1": 702, "symmetry": "Au", "relative_intensity": null, "raman_active": false, "kinetic_energy": "O 87%", "motion": "stretches Ge–O"}, {"frequency_cm-1": 755, "symmetry": "B2g", "relative_intensity": null, "raman_active": true, "kinetic_energy": "O 87%", "motion": "stretches Ge–O"}, {"frequency_cm-1": 772, "symmetry": "B3u (∥ a)", "relative_intensity": 8, "raman_active": false, "kinetic_energy": "O 84%", "motion": "stretches Ge–O"}, {"frequency_cm-1": 794, "symmetry": "B1u (∥ c)", "relative_intensity": 0, "raman_active": false, "kinetic_energy": "O 98%", "motion": "stretches Ge–O"}, {"frequency_cm-1": 794, "symmetry": "Ag", "relative_intensity": null, "raman_active": true, "kinetic_energy": "O 91%", "motion": "stretches Ge–O"}, {"frequency_cm-1": 818, "symmetry": "B3g", "relative_intensity": null, "raman_active": true, "kinetic_energy": "O 87%", "motion": "stretches Ge–O"}, {"frequency_cm-1": 822, "symmetry": "B2g", "relative_intensity": null, "raman_active": true, "kinetic_energy": "O 93%", "motion": "stretches Ge–O"}, {"frequency_cm-1": 828, "symmetry": "B1g", "relative_intensity": null, "raman_active": true, "kinetic_energy": "O 87%", "motion": "stretches Ge–O"}, {"frequency_cm-1": 829, "symmetry": "B1u (∥ c)", "relative_intensity": 11, "raman_active": false, "kinetic_energy": "O 89%", "motion": "stretches Ge–O"}, {"frequency_cm-1": 831, "symmetry": "B3u (∥ a)", "relative_intensity": 0, "raman_active": false, "kinetic_energy": "O 97%", "motion": "stretches Ge–O"}, {"frequency_cm-1": 841, "symmetry": "Ag", "relative_intensity": null, "raman_active": true, "kinetic_energy": "O 100%", "motion": "stretches Ge–O"}, {"frequency_cm-1": 846, "symmetry": "B2g", "relative_intensity": null, "raman_active": true, "kinetic_energy": "O 88%", "motion": "stretches Ge–O"}]}, "ground_state": {"method": "r²SCAN", "program": "dft", "energy_above_hull_meV_per_atom": 0, "magnetic_order": "none"}, "notes_on_the_results": {"notes": ["The second strongest line, at 695 cm⁻¹, is 90% as strong as the strongest, so a small error could make them change places.", "The Born charges, as means over directions and each element's atoms, are 3.30 for Ga, 3.47 for Ge, −1.91 for O and −1.21 for F. A line's dipole needn't follow from the mean Born charges, since their principal values run from −2.86 to −1.13 for O and from −1.86 to −0.83 for F."]}, "run_times": {"this_property": ["r²SCAN DFPT Γ-point phonons, permittivity and Born charges with their ground state (36 atoms, 24 k-points, further k-points of its own for the field's response): 83 s on 16 vCPUs (AMD EPYC)."]}}